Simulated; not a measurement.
{"formula": "Ca4Ni4Si3", "space_group": "Cmcm", "property": "Bader charges", "method": {"name": "r²SCAN, with Bader's analysis of the density", "program": "our DFT code", "known_error": "In our tests on over 100 crystals, our DFT code's and VASP's mean charges of an element differed by 0.01 e in the median, and by about 0.3 e at most, in perchlorates, where our DFT code's match a calculation with all the electrons."}, "notes": ["Sites are numbered by element in the order of the structure's list, and are given only where an element's atoms differ by 0.05 e or more.", "A Bader charge is not an oxidation state: in a salt it's usually smaller, and in an alloy it also counts how the atoms share the space.", "Our own script averages the atoms' charges, and gives any maximum of the density on a bond between two like atoms of a non-metal or metalloid to those atoms.", "Electrons between the atoms, as in an electride, count as an atom's unless the density has a maximum there."], "values": {"mean_charges_e": {"Ca": 1.33, "Ni": -0.73, "Si": -0.8}, "charges_of_unlike_sites_e": {"Ca1": 1.38, "Ca2": 1.31, "Ca3": 1.32, "Ni1": -0.79, "Ni2": -0.68, "Si1": -1.47, "Si2": -0.47}, "mean_basin_volumes_Å3": {"Ca": 14.3, "Ni": 18.4, "Si": 24.5}}, "structure": {"cell": {"a": 4.055, "b": 10.38, "c": 19.422}, "sites": [["Ca", "4a", 0, 0, 0], ["Ca", "4c", 0, 0.2619, 0.25], ["Ca", "8f", 0, 0.4466, 0.6498], ["Ni", "8f", 0, 0.1581, 0.6431], ["Ni", "8f", 0, 0.2727, 0.5342], ["Si", "4c", 0, 0.9573, 0.25], ["Si", "8f", 0, 0.284, 0.0849]], "relaxed_in": "r²SCAN", "starting_structure": "a guess, made by putting other elements into another crystal's structure, and relaxing or resizing it with learned potentials"}, "ground_state": {"method": "r²SCAN", "program": "our DFT code", "energy_above_hull_meV_per_atom": 5, "magnetic_order": "none"}, "run_times": {"this_property": ["Our DFT code, r²SCAN single point with Bader charges (22 atoms, 288 k-points): 29 s on 16 vCPUs (AMD EPYC)."]}}